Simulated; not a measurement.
{"material": "amorphous As₂₁Ge₇Se₇₂", "family": "chalcogenide glasses", "design": {"Ge": 7, "As": 21, "Sb": 0, "Si": 0, "Ga": 0, "chalcogens": {"Se": 100}}, "nominal_atomic_percent": {"As": 21, "Ge": 7, "Se": 72.0}, "method": "One small cell of this glass, which a learned potential quenched from the melt. r²SCAN-D3 in the DFT code relaxed the atoms without spin, in a cell whose volume the potential had set, and HSE06 was run on the result. A gap lies between a cell's highest filled and lowest empty levels at Γ. The gap without tail states leaves about four orbitals per hundred atoms out of each band. The formation energy is from the elements' crystals, with no correction. The quench is many orders of magnitude faster than any real melt's, and the glass has no hydrogen or pores, so a deposited film may be denser or lighter. This composition may crystallise or unmix when it is really melted. In tests r²SCAN-D3 lowered the potential's resting cells by 20 to 75 meV/atom, so the potential's structures are approximate.", "check_against_measurements": "None of these values has been checked against measurements.", "atoms_in_the_cell": {"As": 18, "Ge": 5, "Se": 59}, "shows_crystalline_order": false, "formation_energy_ev_per_atom": -0.037, "r2scan_gap_ev": 0.995, "r2scan_gap_without_tail_states_ev": 1.723, "hse06_gap_ev": 1.454, "hse06_gap_without_tail_states_ev": 2.276, "relaxation": {"converged": true, "steps": 46, "energy_change_ev": -3.078, "largest_force_left_ev_per_angstrom": 0.031}, "structure_from_the_learned_potential": {"cubic_cell_side_angstrom": 13.666, "positions_angstrom": {"As": [[4.044, 12.245, 11.481], [12.543, 2.336, 1.216], [5.845, 11.851, 3.769], [5.875, 4.729, 7.786], [10.944, 1.531, 11.979], [7.429, 2.469, 11.579], [7.973, 5.596, 0.001], [1.229, 6.034, 12.765], [6.177, 9.828, 1.103], [10.763, 12.982, 1.69], [2.599, 4.371, 6.513], [0.001, 12.345, 8.367], [3.209, 3.848, 1.01], [12.501, 3.854, 10.278], [11.283, 5.449, 2.552], [6.003, 1.395, 8.33], [1.753, 1.24, 3.377], [3.448, 12.405, 9.0]], "Ge": [[11.602, 6.984, 10.65], [8.372, 6.396, 3.435], [3.201, 8.838, 12.481], [8.919, 8.784, 12.363], [0.68, 1.799, 8.082]], "Se": [[8.915, 10.254, 10.453], [7.636, 9.082, 8.868], [5.462, 12.119, 1.406], [6.636, 6.484, 1.807], [2.771, 9.662, 4.822], [9.183, 1.415, 6.429], [0.531, 0.094, 6.461], [1.752, 11.867, 12.202], [11.549, 8.644, 8.942], [5.307, 1.942, 10.585], [3.529, 10.066, 8.412], [9.361, 4.256, 3.424], [9.75, 9.763, 5.876], [7.528, 0.389, 12.868], [3.08, 8.999, 1.205], [4.967, 6.967, 8.045], [2.696, 6.413, 7.862], [6.427, 3.774, 13.372], [7.246, 7.139, 11.946], [0.16, 0.497, 9.971], [6.251, 9.488, 3.509], [7.171, 1.53, 5.228], [11.127, 7.894, 12.775], [1.595, 3.674, 12.879], [11.31, 6.263, 6.152], [7.936, 10.627, 7.078], [0.748, 8.91, 1.506], [4.141, 1.621, 0.656], [12.887, 7.536, 7.342], [8.425, 1.346, 8.66], [8.053, 5.348, 6.914], [11.284, 11.556, 5.927], [5.056, 10.061, 11.581], [11.999, 0.874, 3.069], [1.725, 3.626, 2.919], [4.838, 4.19, 5.688], [0.255, 11.193, 1.844], [12.892, 0.701, 13.121], [1.737, 9.913, 6.859], [2.834, 2.767, 8.316], [12.736, 3.517, 7.895], [5.734, 12.655, 8.33], [8.564, 10.162, 0.61], [1.23, 9.707, 11.448], [7.439, 7.119, 5.504], [10.393, 5.01, 10.172], [10.268, 7.638, 2.772], [0.209, 6.038, 10.466], [11.697, 10.927, 2.547], [11.247, 12.315, 8.147], [9.54, 13.193, 12.046], [7.919, 1.125, 3.012], [12.75, 5.383, 4.519], [2.242, 0.353, 1.145], [10.334, 2.77, 0.282], [8.893, 12.686, 3.235], [3.528, 12.158, 4.56], [3.907, 0.976, 4.439], [3.416, 6.568, 11.9]]}}, "structure_relaxed_by_dft": {"cubic_cell_side_angstrom": 13.666, "positions_angstrom": {"As": [[3.614, 12.118, 11.749], [12.607, 2.382, 1.278], [5.963, 12.629, 3.185], [5.778, 5.066, 7.547], [10.976, 1.495, 12.138], [7.522, 2.37, 11.598], [8.131, 5.531, 13.512], [0.782, 6.192, 12.331], [6.039, 9.581, 1.306], [11.768, 12.616, 2.486], [2.439, 3.788, 6.725], [13.379, 12.135, 7.979], [3.179, 3.804, 13.62], [12.012, 3.747, 10.524], [11.693, 5.934, 2.541], [5.874, 0.879, 8.605], [3.023, 1.511, 3.124], [3.301, 12.232, 9.261]], "Ge": [[11.159, 6.994, 10.387], [8.64, 6.652, 3.289], [2.759, 8.696, 12.484], [8.601, 8.752, 12.179], [0.413, 1.502, 8.549]], "Se": [[8.652, 10.129, 10.242], [7.209, 8.997, 8.681], [4.892, 11.728, 1.239], [6.882, 6.349, 1.737], [4.156, 10.075, 5.07], [8.676, 2.383, 7.126], [0.532, 0.271, 6.55], [1.544, 11.595, 12.915], [10.866, 8.441, 8.466], [5.396, 2.367, 10.494], [3.089, 9.927, 8.641], [9.936, 4.679, 3.613], [9.43, 10.164, 5.917], [7.588, 0.306, 12.871], [2.476, 8.113, 1.183], [4.542, 6.902, 6.646], [2.631, 6.05, 7.681], [6.634, 3.663, 13.446], [7.109, 6.95, 11.794], [0.165, 13.342, 10.066], [6.785, 9.798, 3.517], [7.527, 1.656, 5.179], [10.859, 7.949, 12.534], [0.918, 3.835, 12.676], [12.388, 5.768, 6.351], [7.341, 10.559, 7.02], [0.428, 9.02, 1.72], [3.517, 1.453, 13.178], [12.81, 7.926, 7.304], [8.269, 0.705, 8.725], [7.937, 5.519, 6.636], [10.237, 12.349, 6.078], [4.667, 9.938, 11.847], [12.516, 1.064, 3.293], [2.81, 3.791, 2.325], [4.659, 3.416, 6.038], [1.012, 10.973, 3.018], [13.021, 0.765, 13.188], [2.23, 10.094, 6.457], [2.251, 2.896, 9.018], [12.045, 2.757, 8.384], [5.724, 12.317, 9.449], [8.299, 10.106, 0.398], [0.805, 9.72, 11.68], [7.475, 7.411, 5.217], [9.942, 4.897, 10.203], [10.487, 8.025, 2.709], [13.383, 6.032, 10.089], [12.739, 11.24, 4.277], [11.053, 12.644, 8.267], [9.577, 13.148, 11.977], [8.937, 1.352, 3.33], [13.403, 5.838, 4.279], [2.099, 0.507, 1.117], [10.292, 2.617, 0.469], [9.352, 12.726, 2.925], [4.35, 12.449, 4.974], [5.353, 1.346, 2.736], [2.973, 6.578, 11.447]]}}, "run_times": ["a learned potential's quench at 0.5 K/ps in LAMMPS, 4 melts to a run, 4 runs (400 atoms): 6,294 to 6,357 s each on 4 vCPUs (AMD EPYC).", "a learned potential's quench of 6 small cells in LAMMPS (79 atoms): 157 s on 4 vCPUs (Intel Xeon).", "r²SCAN-D3 relaxation, 6 runs (78 to 82 atoms): 157 to 666 s each on 16 vCPUs (AMD EPYC, Intel Xeon).", "r²SCAN-D3 single point, 6 runs (78 to 82 atoms): 8 to 12 s each on 16 vCPUs (AMD EPYC).", "HSE06 single point, 6 runs (78 to 82 atoms): 26 to 40 s each on 16 vCPUs (AMD EPYC)."]}